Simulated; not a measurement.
{"formula": "Ca3HoSb3", "space_group": "Cc", "property": "effective masses", "method": {"name": "r²SCAN+rVV10 without spin–orbit coupling or phonons, as the bare bands' conductivity masses, averaged over each edge's carriers at 300 K", "program": "Our DFT code and BoltzTraP2 26.3.1", "known_error": "We have no test with 4f electrons in the core, and in our tests against HSE06 with spin–orbit coupling, r²SCAN's mean masses were 8% off for the electrons of 12 semiconductors and 13% off for the holes of nine, which were mostly too light."}, "notes": ["A carrier's mass is the harmonic mean over directions.", "The distance to the next band is the least at one k-point, among the states within 0.1 eV of the edge.", "Spin–orbit coupling on its heavy atoms can change the masses markedly.", "Real 4f levels, which are left out, can lie within the gap, and then take the place of a band edge.", "Coordinates of k are in the reciprocal axes of the conventional cell.", "The remaining notes are on the crystal's structure and ground state.", "Ho is calculated as trivalent, with its 4f electrons held in the core, so their moment and levels are left out. Its PAW file is pslibrary's, regenerated with an added f projector that was set by agreement with VASP.", "Without spin–orbit coupling, a narrow gap in r²SCAN+rVV10 of a compound of Sb, Te, Hg or Tl can be too wide as well as too narrow.", "With spin–orbit coupling a gap in r²SCAN+rVV10 is usually too narrow, so it needn't be nearer the real one than the gap without.", "The ground state's values with spin–orbit coupling are our DFT code's without it, plus the changes that VASP finds in r²SCAN, since our DFT code can't add it with our PAW files that hold 4f electrons in the core."], "caution": "The crystal's structure or ground state is in some doubt; see the notes after the results.", "structure": {"cell": {"a": 9.353, "b": 13.131, "c": 8.121, "beta": 125.07}, "sites": [["Ca", "4a", 0, 0.0005, 0], ["Ca", "4a", 0.1, 0.2481, 0.2121], ["Ca", "4a", 0.3141, 0.1791, 0.847], ["Ho", "4a", 0.0682, 0.4264, 0.8522], ["Sb", "4a", 0.2408, 0.3811, 0.603], ["Sb", "4a", 0.3188, 0.06, 0.483], ["Sb", "4a", 0.4268, 0.31, 0.2226]], "relaxed_in": "r²SCAN+rVV10", "starting_structure": "a guess, made by putting other elements into another crystal's structure, and relaxing or resizing it with learned potentials"}, "values": {"electron_mass_mₑ": 1.3, "electron_masses_by_direction_mₑ": {"at 17° from the normal to the bc plane": 1.1, "along b": 1.1, "at 17° from c": 1.9}, "electron_density_of_states_mass_mₑ": 3.3, "effective_density_of_conduction_states_at_300_K_per_cm3": 1.5e+20, "conduction_bottom_at": "near k = (0.25, 0.58, −0.58)", "distance_to_the_next_conduction_band_eV": 0.0, "hole_mass_mₑ": 0.29, "hole_masses_by_direction_mₑ": {"at 5° from the normal to the ab plane": 0.31, "across that direction": 0.28}, "hole_density_of_states_mass_mₑ": 0.4, "effective_density_of_valence_states_at_300_K_per_cm3": 6.4e+18, "valence_top_at": "Γ", "distance_to_the_next_valence_band_eV": 0.0}, "ground_state": {"method": "r²SCAN+rVV10", "program": "our DFT code", "energy_above_hull_meV_per_atom": 0, "magnetic_order_without_4f_moments": "none"}, "notes_on_the_results": {"notes": ["The remaining notes are on the crystal's structure and ground state.", "The ground state's band edges weren't searched for again with spin–orbit coupling, so its gap with that may be too wide."]}, "run_times": {"this_property": ["Our DFT code, r²SCAN+rVV10 single point with band energies, 6 runs (14 atoms, 60 k-points): from 33 s (bands at 39 k-points) to 3.5 min (bands at 248 k-points) on 16 vCPUs (Intel Xeon), summing to 12 min.", "Our DFT code, r²SCAN+rVV10 single point with band energies (14 atoms, 60 k-points, bands at 1 k-point): 62 s on 4 vCPUs (Intel Xeon).", "BoltzTraP2, band interpolation and Boltzmann transport (14 atoms, 7 bands, 771 irreducible k-points): 21 s on 4 vCPUs (AMD EPYC).", "Together these used 3.2 vCPU-hours."]}}